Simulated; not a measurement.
{"property": "the segregation of a surface solute to a step, and its effect on the step's energy", "crystal": "fcc Cu", "terrace": "(111)", "step": "the A step (close-packed, with a square microfacet)", "guest": "In", "series": ["Solutes at the A step (close-packed, with a square microfacet) on Cu(111), by the guest", "In as a solute at steps, by the surface and its step"], "method": "Plane-wave PAW DFT in VASP 6.6.1, in r²SCAN+rVV10, PBEsol and RPBE, with the datasets Cu and In_d (made for PBE), a cutoff of 400 eV and 0.3 eV of first-order Methfessel–Paxton smearing, from which the energies are extrapolated to none. In rVV10, b is 11.95. PBEsol relaxed the atoms, keeping their symmetry, until no force passed 0.019 eV/Å, with rough real-space projectors and 8 k-points in the whole zone. Each method's energy is a single point on that structure, stretched to the method's own bulk lattice, on 40 k-points in PBEsol and as dense a mesh in the others. The runs have no spin. There is no spin–orbit, zero-point or thermal term. No reconstruction was tried, though some real faces and edges have one. The slab is a (557) vicinal face of 84 atoms, about 5 layers thick with its lowest 42 atoms held, whose terraces are 12.4 Å wide. It has one guest in each 7.6 Å along the steps. The k-mesh is about 1.4 times as dense each way as our usual one. All sites share that cell and k-mesh, and the single points have a dipole correction.", "definitions": "The guest took the place of one Cu atom in the top layer: in the terrace's middle, in the step's edge, or in its foot, which is the lower terrace's first bare row. It was also added against the step, where the next row would begin, and in each sort of hollow in the terrace's middle. Those slabs have one more Cu atom, which is counted at the bulk metal's energy, as if it came from a kink. Deeper sites, kinks and pairs of guests weren't tried, and any of them may lie lower. The binding is the lowest energy in the terrace's middle less the lowest at the step, so a positive one means that the guest gathers at steps. The ratio of occupancies is the Boltzmann factor of that alone, for dilute guests in equilibrium. The change in the step's energy is for moving one guest from the terraces to each 7.6 Å of step. Distances are PBEsol's, with the edge and the terrace's plane taken at the unrelaxed sites, and neighbours' coordinates are along the step, across it towards the lower terrace, and up from the terrace. A change in the work function is from the clean slab's, is converged only to about 0.04 eV, and is left out where a run's density hadn't settled enough for that.", "known_errors": "This method missed our check against 30 observations of whether a guest gathers at steps, which asked it to beat always guessing steps. The sign of r²SCAN+rVV10's binding was right in 27 of the 29 that it was run on, and PBEsol's and RPBE's in 28 of 30, exactly as many as by that guess. Every wrong sign was that of a binding within about 0.06 eV of zero, and r²SCAN+rVV10's for Fe in Pt compared unlike magnetic states. The test is weak: only two of the observed guests stay on terraces, several were seen as rows and not as single atoms, and it doesn't test the binding's size. Those counts are for our usual k-mesh. On a denser one, r²SCAN+rVV10's binding of S on Cu(100) goes from just under zero to 0.02 eV, which makes that sign wrong too. The cell's size is the largest numerical error that we found. In PBEsol tests of guests on Cu, Mo and Ru, terraces about 1.5 times as wide moved the binding by 0.01 to 0.12 eV, which is 5 to 40% of those over 0.1 eV. From five to seven layers, that of Cu in Mo ranged from 0.30 to 0.35 eV. From five to eight, that of In in Cu fell from 0.13 to 0.09 eV, though on a denser k-mesh only from 0.11 to 0.10. Denser meshes moved four guests' bindings by at most 0.02 eV (17%), but that of S on a thinner slab of Cu(100) from 0.03 to 0.06 eV. For 40 guests on Cu and Ag that we chose for their sensitivity to the mesh, one 1.4 times as dense each way as our usual one moved the bindings by a median of 0.03 eV and by at most 0.05 eV, and those over 0.1 eV by 4 to 30%. On Al, a mesh 1.7 times as dense each way as our usual one moved them by up to 0.05 eV, which took that of Ag from 0.25 to 0.20 eV (20%). Relaxing in each method moved those of In and O on Cu, which have no spin, by under 0.01 eV (5%). In r²SCAN+rVV10 it lowered that of Mo in Cu, whose moment differs between methods, by 0.03 eV (19%). Randomly moved starts found no lower site in four cases.", "binding_to_the_step_eV": {"r²SCAN+rVV10": 0.11, "PBEsol": 0.11, "RPBE": 0.08}, "agreement": "The methods agree on its sign, and their range is 30% of their mean.", "energies_relative_to_that_in_the_terrace_eV": {"in the edge": {"r²SCAN+rVV10": -0.11, "PBEsol": -0.11, "RPBE": -0.08}, "in the foot": {"r²SCAN+rVV10": 0.3, "PBEsol": 0.26, "RPBE": 0.25}, "added against the step": {"r²SCAN+rVV10": 0.05, "PBEsol": 0.06, "RPBE": 0.02}, "added on the terrace": {"r²SCAN+rVV10": 0.6, "PBEsol": 0.63, "RPBE": 0.38}}, "lowest_at_the_step": {"r²SCAN+rVV10": "in the edge", "PBEsol": "in the edge", "RPBE": "in the edge"}, "check_of_the_k_mesh": "On the relaxations' mesh, which is about 2.1 times as coarse each way, PBEsol's binding changes by -82 meV (74%), and its energies relative to the terrace by up to 82 meV.", "log10_of_the_ratio_of_the_best_step_site's_occupancy_to_the_best_terrace_site's": {"25 °C": {"r²SCAN+rVV10": 1.8, "PBEsol": 1.9, "RPBE": 1.4}, "200 °C": {"r²SCAN+rVV10": 1.2, "PBEsol": 1.2, "RPBE": 0.9}, "400 °C": {"r²SCAN+rVV10": 0.8, "PBEsol": 0.8, "RPBE": 0.6}}, "change_in_the_step's_energy_at_this_coverage_meV_per_ang": {"r²SCAN+rVV10": -14, "PBEsol": -15, "RPBE": -10}, "clean_step_energy_from_thicker_slabs_meV_per_ang": {"r²SCAN+rVV10": 132, "PBEsol": 125, "RPBE": 91}, "sites": [{"site": 1, "place": "in the terrace", "nearest_atoms": "6 Cu of the terrace at 2.63 Å and 3 Cu beneath the surface at 3.02 to 3.03 Å", "above_the_terrace's_plane_ang": 0.58, "energy_relative_to_that_in_the_terrace_eV": {"r²SCAN+rVV10": 0.0, "PBEsol": 0.0, "RPBE": 0.0}, "neighbours_from_the_guest_ang": ["Cu -1.28 2.21 -0.62", "Cu 1.28 2.21 -0.62", "Cu 2.56 0.00 -0.61", "Cu -2.56 0.00 -0.61", "Cu -1.28 -2.22 -0.60", "Cu 1.28 -2.22 -0.60", "Cu 0.00 1.44 -2.66", "Cu -1.26 -0.74 -2.65", "Cu 1.26 -0.74 -2.65"]}, {"site": 2, "place": "in the edge", "nearest_atoms": "2 Cu of the edge at 2.60 Å, 1 Cu of the foot at 2.71 Å, 2 Cu of the terrace at 2.72 Å and 2 Cu beneath the surface at 2.81 Å", "beyond_the_edge_ang": 0.12, "above_the_edge_ang": 0.25, "energy_relative_to_that_in_the_terrace_eV": {"r²SCAN+rVV10": -0.11, "PBEsol": -0.11, "RPBE": -0.08}, "neighbours_from_the_guest_ang": ["Cu 2.56 -0.25 -0.38", "Cu -2.56 -0.25 -0.38", "Cu 0.00 1.40 -2.32", "Cu 1.27 -2.38 -0.30", "Cu -1.27 -2.38 -0.30", "Cu 1.26 -0.82 -2.37", "Cu -1.26 -0.82 -2.37"]}, {"site": 3, "place": "in the foot", "nearest_atoms": "1 Cu of the edge at 2.52 Å, 2 Cu of the terrace at 2.56 Å, 2 Cu of the foot at 2.62 Å and 5 Cu beneath the surface at 2.74 to 3.02 Å", "beyond_the_edge_ang": 1.63, "above_the_edge_ang": -1.52, "energy_relative_to_that_in_the_terrace_eV": {"r²SCAN+rVV10": 0.3, "PBEsol": 0.26, "RPBE": 0.25}, "neighbours_from_the_guest_ang": ["Cu 0.00 -1.96 1.58", "Cu 1.31 2.13 -0.58", "Cu -1.31 2.13 -0.58", "Cu 2.57 -0.11 -0.52", "Cu -2.57 -0.11 -0.52", "Cu 1.26 -2.36 -0.57", "Cu -1.26 -2.36 -0.57", "Cu 0.00 1.29 -2.59", "Cu 1.26 -0.89 -2.59", "Cu -1.26 -0.89 -2.59"]}, {"site": 4, "place": "added against the step", "nearest_atoms": "1 Cu of the terrace at 2.64 Å, 2 Cu of the edge at 2.70 Å and 2 Cu of the foot at 2.71 Å", "beyond_the_edge_ang": 2.28, "above_the_edge_ang": 0.16, "energy_relative_to_that_in_the_terrace_eV": {"r²SCAN+rVV10": 0.05, "PBEsol": 0.06, "RPBE": 0.02}, "neighbours_from_the_guest_ang": ["Cu 0.00 1.42 -2.23", "Cu 1.26 -2.37 -0.25", "Cu -1.26 -2.37 -0.25", "Cu 1.30 -0.78 -2.24", "Cu -1.30 -0.78 -2.24"]}, {"site": 5, "place": "added on the terrace, in an hcp hollow", "nearest_atoms": "3 Cu of the terrace at 2.67 to 2.68 Å", "above_the_terrace's_plane_ang": 2.19, "energy_relative_to_that_in_the_terrace_eV": {"r²SCAN+rVV10": 0.6, "PBEsol": 0.63, "RPBE": 0.38}, "neighbours_from_the_guest_ang": ["Cu 0.00 -1.47 -2.23", "Cu 1.28 0.73 -2.23", "Cu -1.28 0.73 -2.23"]}, {"site": 6, "place": "added on the terrace, in an fcc hollow", "nearest_atoms": "3 Cu of the terrace at 2.66 to 2.69 Å", "above_the_terrace's_plane_ang": 2.17, "energy_above_this_place's_lowest_in_the_relaxations_eV": {"PBEsol": 0.02}}], "clean_slab_in_PBEsol": {"work_function_eV": 4.78, "atom_of_the_terrace": {"neighbours_within_3.0_ang": 9, "filled_d_states'_centre_relative_to_the_Fermi_level_eV": -2.59}, "atom_of_the_foot": {"neighbours_within_3.0_ang": 10, "filled_d_states'_centre_relative_to_the_Fermi_level_eV": -2.65}, "atom_of_the_edge": {"neighbours_within_3.0_ang": 7, "filled_d_states'_centre_relative_to_the_Fermi_level_eV": -2.41}}, "bulk_lattices_ang": {"r²SCAN+rVV10": {"a": 3.571}, "PBEsol": {"a": 3.57}, "RPBE": {"a": 3.677}}, "doubts": ["Some of these results are doubtful; see the notes after them."], "notes_on_the_results": {"doubts": ["The binding is unusually sensitive to the k-mesh."]}, "run_times": ["r²SCAN+rVV10 fit of a bulk lattice, in VASP (1 atoms): 269 s on 16 vCPUs (AMD EPYC).", "PBEsol fit of a bulk lattice, in VASP (1 atoms): 50 s on 16 vCPUs (AMD EPYC).", "RPBE fit of a bulk lattice, in VASP (1 atoms): 55 s on 16 vCPUs (AMD EPYC).", "PBEsol relaxation of a slab, in VASP (28 atoms): 550 s on 16 vCPUs (AMD EPYC).", "PBEsol relaxation of a slab, in VASP, 6 runs (84 to 85 atoms): 772 to 1,742 s each on 32 vCPUs (AMD EPYC, Intel Xeon).", "PBEsol single point of a slab, in VASP, 7 runs (84 to 85 atoms): 1,043 to 3,162 s each on 32 vCPUs (AMD EPYC, Intel Xeon).", "r²SCAN+rVV10 single point of a slab, in VASP, 5 runs (84 to 85 atoms): 2,623 to 5,157 s each on 32 vCPUs (AMD EPYC, Intel Xeon).", "RPBE single point of a slab, in VASP, 5 runs (84 to 85 atoms): 1,640 to 3,029 s each on 32 vCPUs (AMD EPYC)."]}